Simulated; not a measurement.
{"reaction": "TiI4 + (CH3)2NNH2 → Ti(CH3N(CH3)NH)I3 + HI", "what": "Protolysis in the gas: the CH3N(CH3)NH of (CH3)2NNH2 takes the place of I on Ti, and that leaves with its H.", "about": "One reaction of two uncharged molecules in the gas. The first is a precursor for atomic layer or chemical vapour deposition, a fragment of one or the product of its earlier exchanges, and the other a co-reactant, etchant, by-product or radical that it may meet. Such reactions run where doses overlap, and are only analogues of those on a surface. The reaction was listed by rule, so the same pair may react faster in another way, and its molecules may never have been made. Each is taken as a monomer, though some, such as BH3 and many of Al's, dimerise. Formulas show which atoms are joined, and no multiple bonds.", "method": {"program": "PySCF 2.15.1, in Gaussian basis sets with density fitting. Elements beyond Kr have scalar-relativistic core potentials, and lighter ones no relativity.", "search": "The learned potential OrbMol-v2 searched each molecule's shapes, conformers and spins. It sought the path from random guesses with the bonds half made, and by drawing the free molecules together, and followed each saddle down on both sides. Isomers of one complex are taken to interconvert freely.", "structures": "The lowest few forms of each molecule and the lowest path's saddles were relaxed in ωB97X-D3(BJ), in def2-TZVP with def2-SVP on C and H. So were that path's intermediates, and the reactants' complex and the deepest one where the potential binds them by over 34 kJ/mol, in one whole spin. That functional also gave the harmonic vibrations (by finite differences), the dipoles, the Mayer bond orders and the Hirshfeld charges, whose free atoms are spherical, spin-restricted Hartree–Fock ones.", "energies": "Single points on those structures in def2-TZVPD, with no counterpoise correction. ωB97M-V is the main method, and each molecule has the spin that is lowest in it. Open shells are unrestricted, and so is a singlet saddle, pair's complex or molecule with a partly filled d shell, where ωB97X-D3(BJ) finds that lower. Those states were tested for stability only in that functional, from which the others start. The d⁰ molecules of Cr, Ru and Os were tested too, unless a doubt says otherwise, but are taken as open shells only where all four functionals prefer that by 8 kJ/mol or more, since exact exchange favours it. Other singlet molecules are restricted and untested. r²SCAN has no exact exchange, and usually puts barriers too low. Spin–orbit coupling is left out, but for the levels of free O, OH and halogen atoms, which are from separate first-order PBE0 runs in our DFT code.", "thermal_terms": "Ideal gases at 1 bar, of rigid rotors with unscaled harmonic vibrations, each in one conformer. The entropy of modes under about 100 cm⁻¹ is damped by Grimme's formula. All the methods share these terms.", "rates": "Transition-state theory from the free reactants over each saddle, with Eckart's tunnelling. That is in series with their meeting, as hard spheres 5 Å across, and with the products' parting, by detailed balance with such a meeting (or for a single product, with its falling apart at kT/h). They're forward rates, in the limit of high pressure, with any complex in a steady state. An error of 10 kJ/mol changes one eightfold at 300 °C. The shared entropies' error can be tenfold too, and isn't in the spread."}, "known_errors": ["Against measurements on small molecules, ωB97M-V missed three of our five marks. Its reaction enthalpies are off by 7 kJ/mol on average (8%) in 27 cases with no transition metal, which passed, and by 20 (24%) in 14 with one, which missed. Its 16 rates of abstraction are off threefold on average, which passed. Its 12 other rates are off twentyfold, and their changes between like cases by 106%, which missed. The worst are its only two of transition metals: Ti(NMe2)4 with NH3 is ten million times too slow, for no known reason, and Fe(CO)4 with H2, which changes spin, 20,000 times too fast. Its 20 activation energies are off by 7 kJ/mol (42%), which missed. In that order CCSD(T), which lacks that Ti case, is off by 6%, 16%, elevenfold, eightfold and 21%. Four more cases have no calculated rate. Nearly all the rates are of silanes and germanes, and none is of Mo, W, Ru, Rh or Ir, nor of an exchange between centres, a silylation, an addition to an oxo or a transfer of O.", "In 47 random cases with a rate, most of them small, a separate search from other random starts gave one over ten times higher in 1 (2%), by 300,000 times, and over ten times lower in 2.", "DFT refines only the potential's lowest saddle for a stage, unless that fails. "], "molecules": {"TiI4": {"spin": "singlet", "reacting_bonds": ["Ti–I 2.49 Å, order 1.33"], "dipole_D": 0.0, "symmetry_number": 12}, "(CH3)2NNH2": {"spin": "singlet", "reacting_bonds": ["H–N 1.01 Å, order 0.99"], "dipole_D": 1.7, "symmetry_number": 1}, "Ti(CH3N(CH3)NH)I3": {"spin": "singlet", "reacting_bonds": ["Ti–N 1.87 Å, order 1.07; summed over that group's 2 donor atoms, 1.61"], "dipole_D": 6.57, "symmetry_number": 1}, "HI": {"spin": "singlet", "reacting_bonds": ["H–I 1.61 Å, order 0.99"], "dipole_D": 0.51, "symmetry_number": 1}}, "reaction_enthalpy_at_298_K_kJ_mol": {"ωB97M-V": -26.4, "PBE0-D3(BJ)": -12.5, "r²SCAN-D4": -7.6, "range": "18.8 kJ/mol, 121% of their mean size", "signs": "agree"}, "of_which_zero_point_kJ_mol": -15.0, "reaction_entropy_at_298_K_J_mol_K": -5.7, "ωB97M-V_reaction_free_energy_at_1_bar_kJ_mol": {"100 °C": -24.2, "200 °C": -23.9, "300 °C": -23.8, "400 °C": -23.9}, "paths": [{"whole_spin": "singlet", "tries": 128, "path": "The lowest found. A lower one may exist.", "stages": [{"saddle_between": "the reactants' complex and the products' complex, by descents in DFT", "imaginary_mode_cm-1": "37i", "enthalpy_over_the_free_reactants_at_298_K_kJ_mol": {"ωB97M-V": -8.3, "PBE0-D3(BJ)": -15.3, "r²SCAN-D4": -9.5, "range": "7.0 kJ/mol, 63% of their mean size", "signs": "agree"}, "of_which_zero_point_kJ_mol": 1.0, "entropy_at_298_K_J_mol_K": -183.6, "parting": ["Ti–I 4.08 Å, order 0.10", "H–N 1.10 Å, order 0.66"], "forming": ["Ti–N 2.03 Å, order 0.68; summed over that group's 2 donor atoms, 1.13", "H–I 2.13 Å, order 0.49"], "charge_on_the_first_reactants_atoms_e": -0.44, "structure_Å": "Ti 0.00 0.00 0.00; I 2.46 0.47 0.15; I -0.27 -2.23 1.15; I 0.06 3.89 -1.23; I -0.60 -0.30 -2.40; C -2.37 0.51 2.03; H -1.63 0.03 2.68; H -2.84 1.37 2.54; H -3.13 -0.24 1.77; N -1.73 0.96 0.79; C -2.69 1.66 -0.10; H -2.16 2.09 -0.96; H -3.18 2.48 0.45; H -3.43 0.92 -0.44; N -0.53 1.68 1.02; H -0.33 1.87 1.99; H -0.39 2.56 0.36"}], "lowest_complexes_found": [{"what": "the reactants' complex", "enthalpy_over_the_free_reactants_at_298_K_kJ_mol": {"ωB97M-V": -64.5, "PBE0-D3(BJ)": -64.8, "r²SCAN-D4": -47.4, "range": "17.4 kJ/mol, 30% of their mean size", "signs": "agree"}, "entropy_at_298_K_J_mol_K": -177.8, "parting": ["Ti–I 2.64 Å, order 1.03", "H–N 1.01 Å, order 0.92"], "forming": ["Ti–N 2.19 Å, order 0.48; summed over that group's 2 donor atoms, 0.84", "H–I 2.87 Å, order 0.02"], "charge_on_the_first_reactants_atoms_e": -0.41}]}], "rates": {"°C": [100, 200, 300, 400], "log10_rate_constant_cm3_per_molecule_and_s": {"ωB97M-V": [-14.9, -15.0, -15.0, -15.0], "PBE0-D3(BJ)": [-13.9, -14.2, -14.4, -14.5], "r²SCAN-D4": [-14.7, -14.8, -14.9, -14.9], "range": [1.0, 0.8, 0.6, 0.5]}, "ωB97M-V_log10_chance_per_collision": [-5.4, -5.5, -5.6, -5.6], "ωB97M-V_limited_at_300_°C_by": "a saddle", "ωB97M-V_tunnelling_factor_at_the_highest_saddle": [1.0, 1.0, 1.0, 1.0]}, "doubts": ["Some of these results are doubtful; see the notes after them."], "notes_on_the_results": {"doubts": ["TiI4 didn't converge in PW6B95-D3(BJ).", "Its highest saddle lies below the free reactants in electronic energy, where transition-state theory overstates the rate. No barrier was sought on the way into the complex before it."]}, "run_times": ["search over shapes, conformers and spins, with the learned potential OrbMol-v2, 4 runs (2 to 15 atoms): 7 to 37 s each on 4 vCPUs (AMD EPYC, Intel Xeon).", "ωB97X-D3(BJ) relaxations and vibrations, and single points in four functionals, in PySCF (5 atoms): 1,523 s on 8 vCPUs (Intel Xeon).", "ωB97X-D3(BJ) relaxations and vibrations, and single points in four functionals, in PySCF, 2 runs (2 to 12 atoms): 11 to 291 s each on 4 vCPUs (AMD EPYC).", "ωB97X-D3(BJ) relaxations and vibrations, and single points in four functionals, in PySCF (15 atoms): 1,606 s on 16 vCPUs (AMD EPYC).", "search for a reaction's path, with the learned potential OrbMol-v2, 2 runs (17 atoms): 463 to 473 s each on 16 vCPUs (AMD EPYC).", "ωB97X-D3(BJ) saddle search and vibrations, and single points in four functionals, in PySCF (17 atoms): 5,278 s on 16 vCPUs (AMD EPYC).", "ωB97X-D3(BJ) relaxation of a complex, its vibrations, and single points in four functionals, in PySCF (17 atoms): 2,755 s on 16 vCPUs (Intel Xeon)."]}